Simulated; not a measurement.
{"formula": "CoAuS2", "space_group": "R-3m", "property": "orbital make-up of the electronic states", "method": {"name": "r²SCAN, with Löwdin's projections of the states", "program": "our DFT code", "known_error": "In our tests on 61 crystals, our DFT code and VASP agreed within 0.05 eV on a centre and 1 point on a share nine times in ten, but another choice of orbitals often changes a share by 10 to 60% of itself, and typically moves a centre by 0.1 eV, or by 0.3 for an early metal's d and 0.7 for a metal's p."}, "notes": ["Our DFT code projects the states on free atoms' orbitals, made orthogonal by Löwdin's method, and our own script averages over energy, so counts and shares are approximate.", "A shell's centre is the mean energy of the middle 80% of its filled states, over all its element's atoms, and its marks are the means around their 10% and 90% points. Its count includes its share of the bonds, so a formally empty shell has one too.", "Energies are from the valence-band top, and states are counted down to −12 eV, or −17 for S 3p. A shell may have gaps between its marks, so its centre is a mean and needn't be a level. Weight in a distant band can pull a mark far out, and the centre too.", "The shares of the highest filled and the lowest empty state are means over any states that are degenerate with them. Those within 0.3 eV can differ, since a flatter band nearby can outweigh that state.", "The rest of the states lies in shells that aren't named, such as most elements' outer s, or in no orbital, as between the atoms. Most metals' empty p shells aren't projected on, so their neighbours' counts and shares take in part of that weight.", "These states are calculated without spin–orbit coupling, which would split Au 5d.", "The remaining notes are on the crystal's structure and ground state.", "With spin–orbit coupling a gap in r²SCAN is usually too narrow, so it needn't be nearer the real one than the gap without."], "values": {"filled_shells": {"Au 5d": {"electrons_per_atom": 9.5, "centre_eV": -3.57, "lower_mark_eV": -5.4, "upper_mark_eV": -2.1}, "Co 3d": {"electrons_per_atom": 7.7, "centre_eV": -2.01, "lower_mark_eV": -4.6, "upper_mark_eV": -0.8}, "S 3p": {"electrons_per_atom": 4.5, "centre_eV": -4.23, "lower_mark_eV": -6.9, "upper_mark_eV": -1.1}}, "shares_within_0.3_eV_of_the_valence_band_top_percent": {"S 3p": 70, "Co 3d": 19, "Au 5d": 9, "the rest": 3}, "shares_within_0.3_eV_of_the_conduction_band_bottom_percent": {"Co 3d": 58, "S 3p": 16, "Au 5d": 4, "the rest": 22}, "shares_of_the_highest_filled_state_percent": {"S 3p": 86, "Au 5d": 12, "the rest": 2}, "shares_of_the_lowest_empty_state_percent": {"Co 3d": 63, "S 3p": 9, "Au 5d": 5, "the rest": 23}}, "structure": {"cell": {"a": 3.358, "c": 20.704}, "sites": [["Co", "3a", 0, 0, 0], ["Au", "3b", 0, 0, 0.5], ["S", "6c", 0, 0, 0.3883]], "relaxed_in": "r²SCAN", "starting_structure": "a guess, made by putting other elements into a known structure and scaling its cell"}, "ground_state": {"method": "r²SCAN", "program": "our DFT code", "energy_above_hull_meV_per_atom": 0, "magnetic_order": "none"}, "notes_on_the_results": {"notes": ["The remaining notes are on the crystal's structure and ground state.", "The crystal's relaxation began in space group P2_1/m with 8 atoms in the primitive cell, and ended within 0.03 Å of the higher symmetry of space group R-3m.", "At its size, the gap in r²SCAN is typically 20 to 40% too narrow, by our tests, and can be under half the real one."]}, "run_times": {"this_property": ["Our DFT code, r²SCAN single point with density of states (4 atoms, 11×11×11 k-mesh, 20×20×20 k-mesh for the density of states): 6 s on 16 vCPUs (AMD EPYC)."]}}